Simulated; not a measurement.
{"material": "ReCoB", "structure_type": "space group Pnma", "space_group": "Pnma (62)", "method": "Plane-wave PAW DFT, on a perfect, fully ordered crystal. r²SCAN, PBEsol and RPBE each relaxed it at 0 K within its space group, and searched its primitive cell for a lower electronic or magnetic state. Each keeps its own lattice. The main method is r²SCAN, whose lattice and moments any further method takes, with no such search. Spin–orbit coupling is left out unless it's named. The values are thermal means at 295 K over the interpolated bands' Fermi surface, of both spins. ρλ is the resistivity times the mean free path if every state has the same path, and at equal specularity and reflection a lower one usually means that walls and grain boundaries cost less. Its mean is that of the mean conductivity. The ballistic conductance is per area of the named plane. Sheets are counted in the double-zone scheme where the space group sticks bands together. A separate HSE06 run did search for a lower state, and the doubts give its result. These values have no lab check of their own.", "conventional_cell_by_method": {"r²SCAN": {"a_A": 5.5994, "b_A": 3.2407, "c_A": 6.4661}, "PBEsol": {"a_A": 5.5557, "b_A": 3.2696, "c_A": 6.4226}, "RPBE": {"a_A": 5.6435, "b_A": 3.3048, "c_A": 6.5189}}, "primitive_cell_in_r²SCAN": {"vectors_A": [[5.5994, 0.0, 0.0], [0.0, 3.2407, 0.0], [0.0, 0.0, 6.4661]], "fractional_sites": [["Re", 0.0287, 0.25, 0.1715], ["Re", 0.4713, 0.75, 0.6715], ["Re", 0.9713, 0.75, 0.8285], ["Re", 0.5287, 0.25, 0.3285], ["Co", 0.1454, 0.25, 0.5552], ["Co", 0.3546, 0.75, 0.0552], ["Co", 0.8546, 0.75, 0.4448], ["Co", 0.6454, 0.25, 0.9448], ["B", 0.27, 0.25, 0.8749], ["B", 0.23, 0.75, 0.3749], ["B", 0.73, 0.75, 0.1251], ["B", 0.77, 0.25, 0.6251]]}, "doubts": ["Some of these results are doubtful; see the notes after them."], "by_method": {"r²SCAN": {"rho_lambda_1e-16_ohm_m2": {"along a": 23.5, "along b": 8.4, "along c": 16.6, "mean": 13.5}, "ballistic_conductance_1e15_S_m2": {"(001)": 0.497, "(100)": 0.393, "(010)": 0.755, "(110)": 0.682, "(101)": 0.442, "(011)": 0.704, "(111)": 0.651, "mean over all planes": 0.554}, "area_of_both_spins_per_A2": 22.6, "mean_speed_1e5_m_s": 2.43, "states_per_eV_and_atom": 0.617}, "PBEsol": {"rho_lambda_1e-16_ohm_m2": {"along a": 23.4, "along b": 8.65, "along c": 18.5, "mean": 14.1}, "ballistic_conductance_1e15_S_m2": {"(001)": 0.456, "(100)": 0.387, "(010)": 0.728, "(110)": 0.657, "(101)": 0.419, "(011)": 0.678, "(111)": 0.626, "mean over all planes": 0.531}, "area_of_both_spins_per_A2": 21.6, "mean_speed_1e5_m_s": 2.27, "states_per_eV_and_atom": 0.636}, "RPBE": {"rho_lambda_1e-16_ohm_m2": {"along a": 24.0, "along b": 8.77, "along c": 18.5, "mean": 14.3}, "ballistic_conductance_1e15_S_m2": {"(001)": 0.454, "(100)": 0.379, "(010)": 0.72, "(110)": 0.648, "(101)": 0.415, "(011)": 0.67, "(111)": 0.618, "mean over all planes": 0.524}, "area_of_both_spins_per_A2": 21.4, "mean_speed_1e5_m_s": 2.18, "states_per_eV_and_atom": 0.679}, "r²SCAN with spin–orbit coupling": {"rho_lambda_1e-16_ohm_m2": {"along a": 28.5, "along b": 9.52, "along c": 20.2, "mean": 15.8}, "ballistic_conductance_1e15_S_m2": {"(001)": 0.414, "(100)": 0.327, "(010)": 0.656, "(110)": 0.593, "(101)": 0.364, "(011)": 0.61, "(111)": 0.564, "mean over all planes": 0.474}, "area_of_both_spins_per_A2": 19.3, "mean_speed_1e5_m_s": 2.06, "states_per_eV_and_atom": 0.631}, "LAK": {"rho_lambda_1e-16_ohm_m2": {"along a": 25.5, "along b": 8.58, "along c": 16.2, "mean": 13.8}, "ballistic_conductance_1e15_S_m2": {"(001)": 0.5, "(100)": 0.375, "(010)": 0.74, "(110)": 0.667, "(101)": 0.434, "(011)": 0.692, "(111)": 0.638, "mean over all planes": 0.544}, "area_of_both_spins_per_A2": 22.2, "mean_speed_1e5_m_s": 2.47, "states_per_eV_and_atom": 0.595}, "TASK": {"rho_lambda_1e-16_ohm_m2": {"along a": 23.0, "along b": 8.36, "along c": 16.6, "mean": 13.4}, "ballistic_conductance_1e15_S_m2": {"(001)": 0.499, "(100)": 0.399, "(010)": 0.759, "(110)": 0.687, "(101)": 0.446, "(011)": 0.709, "(111)": 0.655, "mean over all planes": 0.558}, "area_of_both_spins_per_A2": 22.8, "mean_speed_1e5_m_s": 2.53, "states_per_eV_and_atom": 0.6}, "HSE06": {"rho_lambda_1e-16_ohm_m2": {"along a": 26.8, "along b": 9.9, "along c": 16.5, "mean": 15.1}, "ballistic_conductance_1e15_S_m2": {"(001)": 0.474, "(100)": 0.354, "(010)": 0.655, "(110)": 0.592, "(101)": 0.413, "(011)": 0.617, "(111)": 0.57, "mean over all planes": 0.497}, "area_of_both_spins_per_A2": 20.3, "mean_speed_1e5_m_s": 3.35, "states_per_eV_and_atom": 0.395}}, "mean_rho_lambda": {"range_across_methods_as_percent_of_their_mean": 17.0, "over_copper's_in_the_same_functional": {"r²SCAN": 2.06, "PBEsol": 2.17, "RPBE": 2.07, "r²SCAN with spin–orbit coupling": 2.4, "LAK": 2.09, "TASK": 2.04, "HSE06": 2.29}}, "sheets_in_r²SCAN_at_0_K_with_at_least_1_percent_of_the_area": [{"copies": 1, "form": "open", "percent_of_the_area": 38.0, "mean_speed_1e5_m_s": 2.58}, {"copies": 2, "form": "closed, around electrons", "percent_of_the_area": 42.0, "mean_speed_1e5_m_s": 2.2}, {"copies": 4, "form": "closed, around holes", "percent_of_the_area": 13.0, "mean_speed_1e5_m_s": 2.9}, {"copies": 2, "form": "closed, around electrons", "percent_of_the_area": 5.7, "mean_speed_1e5_m_s": 2.21}, {"copies": 2, "form": "closed, around electrons", "percent_of_the_area": 1.5, "mean_speed_1e5_m_s": 2.03}], "percent_of_the_projected_states_within_0.1_eV_of_the_Fermi_level_in_r²SCAN": {"Re s": 1, "Re d": 48, "Co p": 1, "Co d": 45, "B s": 1, "B p": 5}, "notes_on_the_results": {"doubts": ["Its lattice has imaginary harmonic phonons at 295 K in r²SCAN, PBEsol, RPBE and r²SCAN with spin–orbit coupling, of up to 7.9i meV. Whether the real crystal keeps this structure wasn't calculated.", "In HSE06 the program warned of a possible lower state, with a gap or unpaired spins, though true metals can get that warning too. A search of the primitive cell found one 27 meV an atom lower, with opposed moments of up to 1.06 µB. All other HSE06 values here are of the higher state. In HSE06 the lower one's mean ρλ is 16.8e-16 Ω m², or 1.11 times the higher one's. Hybrids tend to overstate metals' magnetism, and no finer mesh was tried, so the real crystal may have no such state."]}, "run_times": ["r²SCAN relaxation of the crystal, with a search for lower electronic states, in the DFT code (12 atoms): 301 s on 32 vCPUs (AMD EPYC 9755).", "PBEsol relaxation of the crystal, with a search for lower electronic states, in the DFT code (12 atoms): 151 s on 32 vCPUs (AMD EPYC).", "RPBE relaxation of the crystal, with a search for lower electronic states, in the DFT code (12 atoms): 208 s on 32 vCPUs (AMD EPYC 9755).", "r²SCAN Fermi surface, in the DFT code (12 atoms): 75 s on 16 vCPUs (AMD EPYC 9755).", "PBEsol Fermi surface, in the DFT code (12 atoms): 83 s on 16 vCPUs (Intel Xeon).", "RPBE Fermi surface, in the DFT code (12 atoms): 32 s on 16 vCPUs (Intel Xeon).", "r²SCAN with spin–orbit coupling Fermi surface, in the DFT code (12 atoms): 169 s on 16 vCPUs (Intel Xeon 6975P-C).", "LAK Fermi surface, in the DFT code (12 atoms): 39 s on 16 vCPUs (AMD EPYC 9755).", "TASK Fermi surface, in the DFT code (12 atoms): 41 s on 16 vCPUs (Intel Xeon 6975P-C).", "HSE06 Fermi surface, in the DFT code (12 atoms): 113 s on 16 vCPUs (Intel Xeon).", "HSE06 Fermi surface after a search for lower electronic states, in the DFT code (12 atoms): 1,743 s on 16 vCPUs (Intel Xeon 6975P-C)."]}